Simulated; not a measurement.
{"series": "Adsorption of O on bare oxides", "what_changes": "the oxide", "about": "These values are gathered from the members' own records, and the series may have further members that aren't given here. A pair of members is compared in the methods that have both. The methods disagree on it if two put it in opposite orders, each by more than any stated margin, and it's otherwise too close to tell if one is within that margin. Signs are counted likewise. A percentage is null where the mean size is within the margin. Agreement between methods doesn't show that they're right.", "quantities": [{"quantity": "adsorption energy, in eV", "methods_and_checks": ["Plane-wave PAW DFT, with one adsorbate in a periodic slab's cell. A learned potential proposed the poses, r²SCAN+rVV10 relaxed the best, and the other functionals took its lowest structure, which they relaxed again on metals and left as it was elsewhere, so another form may be lower in them. Each value is for the lowest structure found in which the adsorbate stays whole, counted from the clean slab and the free adsorbate, and is negative for binding. A member that reacted in every start, or in effect in its lowest structure, is missing. Reactions weren't searched for and no barrier was calculated, so a member with no remark on a lower product may be only metastable too. Members can also differ in their cell, as each one's coverage shows, and unlike surfaces in their slab's thickness and in how fully they're ended."], "members": [{"member": "bare MgO(100)", "note": "0.7 per nm²; O bonded to the surface's Mg at 2.07 Å; its class is unchecked against measurements", "r²SCAN+rVV10": -2.17, "rev-vdW-DF2": -2.45, "RPBE-D3": -2.06, "HSE06-D3": -2.02, "ωB97M-V": -2.06}, {"member": "bare α-Al₂O₃(0001)", "note": "0.7 per nm²; O bonded to the surface's Al at 1.77 Å; its class is unchecked against measurements", "r²SCAN+rVV10": -2.04, "rev-vdW-DF2": -2.38, "RPBE-D3": -2.05, "HSE06-D3": -1.78, "ωB97M-V": -1.9}, {"member": "bare α-quartz SiO₂(0001), closed by siloxane bridges", "note": "0.7 per nm²; no bond to the surface; its class is unchecked against measurements", "r²SCAN+rVV10": -0.11, "rev-vdW-DF2": -0.12, "RPBE-D3": -0.1, "HSE06-D3": -0.06, "ωB97M-V": -0.08}, {"member": "bare anatase TiO₂(101)", "note": "0.9 per nm²; O bonded to the surface's Ti at 2.01 Å; its class is unchecked against measurements", "r²SCAN+rVV10": -2.15, "rev-vdW-DF2": -2.46, "RPBE-D3": -1.99, "HSE06-D3": -1.84, "ωB97M-V": -1.87}, {"member": "bare NiO(100)", "note": "0.7 per nm²; O bonded to the surface's Ni at 1.68 Å; its class is unchecked against measurements", "r²SCAN+rVV10": -2.3, "rev-vdW-DF2": -3.1, "RPBE-D3": -2.79, "HSE06-D3": -1.19}, {"member": "bare Cu₂O(111)", "note": "0.8 per nm²; O bonded to the surface's Cu at 1.79 Å, with 1 Cu–O bond of the slab opened; counted from a metastable form of the clean slab; on a denser k-mesh than usual; this state may have a partly filled band, so its energy may depend more than usual on the coverage; its class is unchecked against measurements; its own record has a doubt", "r²SCAN+rVV10": -4.17, "rev-vdW-DF2": -4.27, "RPBE-D3": -3.8}, {"member": "bare wurtzite ZnO(10-10)", "note": "0.7 per nm²; O bonded to the surface's Zn at 1.86 Å, with 1 Zn–O bond of the slab opened; its class is unchecked against measurements", "r²SCAN+rVV10": -1.81, "rev-vdW-DF2": -2.15, "RPBE-D3": -1.88, "HSE06-D3": -1.64, "ωB97M-V": -1.73}, {"member": "bare β-Ga₂O₃(010)", "note": "0.7 per nm²; O bonded to the surface's Ga at 1.93 Å; counted from a metastable form of the clean slab; on a denser k-mesh than usual; this state may have a partly filled band, so its energy may depend more than usual on the coverage; its class is unchecked against measurements; its own record has a doubt", "r²SCAN+rVV10": -2.89, "rev-vdW-DF2": -3.11, "RPBE-D3": -2.83}, {"member": "bare bixbyite Y₂O₃(111)", "note": "0.5 per nm²; O bonded to the surface's Y at 2.33 Å; its class is unchecked against measurements", "r²SCAN+rVV10": -2.98, "rev-vdW-DF2": -3.25, "RPBE-D3": -2.77, "HSE06-D3": -2.8, "ωB97M-V": -2.83}, {"member": "bare monoclinic ZrO₂(-111)", "note": "0.8 per nm²; O bonded to the surface's Zr at 2.21 Å; its class is unchecked against measurements", "r²SCAN+rVV10": -2.77, "rev-vdW-DF2": -3.03, "RPBE-D3": -2.57, "HSE06-D3": -2.59, "ωB97M-V": -2.64}, {"member": "bare α-MoO₃(010)", "note": "0.8 per nm²; O bonded to the surface's Mo at 1.89 Å; its class is unchecked against measurements", "r²SCAN+rVV10": -2.08, "rev-vdW-DF2": -2.39, "RPBE-D3": -1.91, "HSE06-D3": -1.78, "ωB97M-V": -1.77}, {"member": "bare bixbyite In₂O₃(111)", "note": "0.6 per nm²; O bonded to the surface's In at 2.06 Å, with 1 In–O bond of the slab opened; its class is unchecked against measurements", "r²SCAN+rVV10": -2.21, "rev-vdW-DF2": -2.46, "RPBE-D3": -2.05, "HSE06-D3": -2.09, "ωB97M-V": -2.16}, {"member": "bare rutile SnO₂(110)", "note": "0.8 per nm²; O bonded to the surface's Sn at 2.10 Å; its class is unchecked against measurements", "r²SCAN+rVV10": -2.25, "rev-vdW-DF2": -2.6, "RPBE-D3": -2.22, "HSE06-D3": -2.0, "ωB97M-V": -2.12}, {"member": "bare hexagonal La₂O₃(0001)", "note": "0.8 per nm²; O bonded to the surface's La at 2.62 Å; its class is unchecked against measurements", "r²SCAN+rVV10": -2.84, "rev-vdW-DF2": -3.12, "RPBE-D3": -2.67, "HSE06-D3": -2.71, "ωB97M-V": -2.69}, {"member": "bare monoclinic HfO₂(-111)", "note": "0.8 per nm²; O bonded to the surface's Hf at 2.18 Å; its class is unchecked against measurements", "r²SCAN+rVV10": -2.71, "rev-vdW-DF2": -2.94, "RPBE-D3": -2.47, "HSE06-D3": -2.49, "ωB97M-V": -2.55}, {"member": "bare monoclinic WO₃(001)", "note": "0.9 per nm²; O bonded to the surface's W at 1.89 Å; its class is unchecked against measurements", "r²SCAN+rVV10": -1.88, "rev-vdW-DF2": -2.22, "RPBE-D3": -1.66, "HSE06-D3": -1.49, "ωB97M-V": -1.58}], "agreement": {"margin": 0.05, "all methods": {"on_each_member's_sign": {"agree": 16, "disagree": 0}, "on_each_pair's_order": {"agree": 93, "disagree": 15, "too_close_to_tell": 12}}, "rev-vdW-DF2 against r²SCAN+rVV10": {"on_each_member's_sign": {"agree": 16, "disagree": 0}, "on_each_pair's_order": {"agree": 109, "disagree": 2, "too_close_to_tell": 9}, "mean_difference": -0.293, "mean_absolute_difference_as_percent_of_the_mean_size": 12.6, "mean_absolute_difference_in_changes_between_members_as_percent_of_their_mean_size": 18.0}, "RPBE-D3 against r²SCAN+rVV10": {"on_each_member's_sign": {"agree": 16, "disagree": 0}, "on_each_pair's_order": {"agree": 103, "disagree": 6, "too_close_to_tell": 11}, "mean_difference": 0.0963, "mean_absolute_difference_as_percent_of_the_mean_size": 7.2, "mean_absolute_difference_in_changes_between_members_as_percent_of_their_mean_size": 22.6}, "HSE06-D3 against r²SCAN+rVV10": {"on_each_member's_sign": {"agree": 14, "disagree": 0}, "on_each_pair's_order": {"agree": 77, "disagree": 8, "too_close_to_tell": 6}, "mean_difference": 0.273, "mean_absolute_difference_as_percent_of_the_mean_size": 12.6, "mean_absolute_difference_in_changes_between_members_as_percent_of_their_mean_size": 32.0}, "ωB97M-V against r²SCAN+rVV10": {"on_each_member's_sign": {"agree": 13, "disagree": 0}, "on_each_pair's_order": {"agree": 70, "disagree": 1, "too_close_to_tell": 7}, "mean_difference": 0.155, "mean_absolute_difference_as_percent_of_the_mean_size": 7.2, "mean_absolute_difference_in_changes_between_members_as_percent_of_their_mean_size": 13.9}}}]}